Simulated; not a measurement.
{"reaction": "Ru(OH)Cl(CO)3 + H2O → Ru(OH)2(CO)3 + HCl", "what": "Protolysis in the gas: the OH of H2O takes the place of Cl on Ru, and that leaves with its H.", "about": "One reaction of two uncharged molecules in the gas. The first is a precursor for atomic layer or chemical vapour deposition, a fragment of one or the product of its earlier exchanges, and the other a co-reactant, etchant, by-product or radical that it may meet. Such reactions run where doses overlap, and are only analogues of those on a surface. The reaction was listed by rule, so the same pair may react faster in another way, and its molecules may never have been made. Each is taken as a monomer, though some, such as BH3 and many of Al's, dimerise. Formulas show which atoms are joined, and no multiple bonds.", "method": {"program": "PySCF 2.15.1, in Gaussian basis sets with density fitting. Elements beyond Kr have scalar-relativistic core potentials, and lighter ones no relativity.", "search": "The learned potential OrbMol-v2 searched each molecule's shapes, conformers and spins. It sought the path from random guesses with the bonds half made, and by drawing the free molecules together, and followed each saddle down on both sides. Isomers of one complex are taken to interconvert freely.", "structures": "The lowest few forms of each molecule and the lowest path's saddles were relaxed in ωB97X-D3(BJ), in def2-TZVP with def2-SVP on C and H. So were that path's intermediates, and the reactants' complex and the deepest one where the potential binds them by over 34 kJ/mol, in one whole spin. That functional also gave the harmonic vibrations (by finite differences), the dipoles, the Mayer bond orders and the Hirshfeld charges, whose free atoms are spherical, spin-restricted Hartree–Fock ones. A structure that is marked as repeated is ωB97X-V's instead, as are its vibrations.", "energies": "Single points on those structures in def2-TZVPD, with no counterpoise correction. ωB97M-V is the main method, and each molecule has the spin that is lowest in it. Open shells are unrestricted, and so is a singlet saddle, pair's complex or molecule with a partly filled d shell, where ωB97X-D3(BJ) finds that lower. Those states were tested for stability only in that functional, from which the others start. The d⁰ molecules of Cr, Ru and Os were tested too, unless a doubt says otherwise, but are taken as open shells only where all four functionals prefer that by 8 kJ/mol or more, since exact exchange favours it. Other singlet molecules are restricted and untested. r²SCAN has no exact exchange, and usually puts barriers too low. Spin–orbit coupling is left out, but for the levels of free O, OH and halogen atoms, which are from separate first-order PBE0 runs in our DFT code.", "CCSD(T)": "On restricted Hartree–Fock orbitals with a frozen core, in def2-TZVPP, plus MP2's change on going to def2-QZVPP. It isn't extrapolated to a complete basis. Transition metals' outer s and p shells, and the d shells of Ga to Br and In to I, are correlated in these valence bases with no counterpoise correction, which overbinds their saddles and complexes (by up to 26 kJ/mol, or 39%, in a few tests in MP2).", "thermal_terms": "Ideal gases at 1 bar, of rigid rotors with unscaled harmonic vibrations, each in one conformer. The entropy of modes under about 100 cm⁻¹ is damped by Grimme's formula. All the methods share these terms.", "rates": "Transition-state theory from the free reactants over each saddle, with Eckart's tunnelling. That is in series with their meeting, as hard spheres 5 Å across, and with the products' parting, by detailed balance with such a meeting (or for a single product, with its falling apart at kT/h). They're forward rates, in the limit of high pressure, with any complex in a steady state. An error of 10 kJ/mol changes one eightfold at 300 °C. The shared entropies' error can be tenfold too, and isn't in the spread."}, "known_errors": ["Against measurements on small molecules, ωB97M-V missed three of our five marks. Its reaction enthalpies are off by 7 kJ/mol on average (8%) in 27 cases with no transition metal, which passed, and by 20 (24%) in 14 with one, which missed. Its 16 rates of abstraction are off threefold on average, which passed. Its 12 other rates are off twentyfold, and their changes between like cases by 106%, which missed. The worst are its only two of transition metals: Ti(NMe2)4 with NH3 is ten million times too slow, for no known reason, and Fe(CO)4 with H2, which changes spin, 20,000 times too fast. Its 20 activation energies are off by 7 kJ/mol (42%), which missed. In that order CCSD(T), which lacks that Ti case, is off by 6%, 16%, elevenfold, eightfold and 21%. Four more cases have no calculated rate. Nearly all the rates are of silanes and germanes, and none is of Mo, W, Ru, Rh or Ir, nor of an exchange between centres, a silylation, an addition to an oxo or a transfer of O.", "In 47 random cases with a rate, most of them small, a separate search from other random starts gave one over ten times higher in 1 (2%), by 300,000 times, and over ten times lower in 2.", "DFT refines only the potential's lowest saddle for a stage, unless that fails. "], "molecules": {"Ru(OH)Cl(CO)3": {"spin": "singlet", "reacting_bonds": ["Ru–Cl 2.34 Å, order 0.89"], "charges_e": ["Ru +0.41"], "dipole_D": 3.77, "symmetry_number": 1}, "H2O": {"spin": "singlet", "reacting_bonds": ["H–O 0.96 Å, order 1.00"], "dipole_D": 2.05, "symmetry_number": 2}, "Ru(OH)2(CO)3": {"spin": "singlet", "reacting_bonds": ["Ru–O 1.92 Å, order 0.95"], "charges_e": ["Ru +0.47"], "dipole_D": 3.42, "symmetry_number": 1}, "HCl": {"spin": "singlet", "reacting_bonds": ["H–Cl 1.28 Å, order 0.99"], "dipole_D": 1.26, "symmetry_number": 1}}, "reaction_enthalpy_at_298_K_kJ_mol": {"ωB97M-V": 90.2, "PW6B95-D3(BJ)": 88.8, "PBE0-D3(BJ)": 89.2, "r²SCAN-D4": 75.5, "CCSD(T)": 87.4, "range": "14.7 kJ/mol, 17% of their mean size", "signs": "agree"}, "of_which_zero_point_kJ_mol": -5.2, "reaction_entropy_at_298_K_J_mol_K": -3.0, "ωB97M-V_reaction_free_energy_at_1_bar_kJ_mol": {"100 °C": 91.1, "200 °C": 91.1, "300 °C": 90.9, "400 °C": 90.5}, "paths": [{"whole_spin": "singlet", "tries": 72, "path": "The lowest found. A lower one may exist.", "stages": [{"repeated": "So it was repeated in ωB97X-V, which gave any structure and vibrations here.", "no_barrier": "On the potential the free products can fall together into the reactants' complex with no barrier. ωB97X-V single points at 25 places on that approach, from +1 to -204 kJ/mol over those molecules in their lowest spins (with the zero of the first run), show none over 4 kJ/mol, though one between two of them wouldn't show, and that functional and basis tend to bind more than ωB97M-V does."}], "lowest_complexes_found": [{"what": "the reactants' complex", "enthalpy_over_the_free_reactants_at_298_K_kJ_mol": {"ωB97M-V": -104.2, "PW6B95-D3(BJ)": -91.9, "PBE0-D3(BJ)": -90.7, "r²SCAN-D4": -93.3, "range": "13.5 kJ/mol, 14% of their mean size", "signs": "agree"}, "entropy_at_298_K_J_mol_K": -156.4, "parting": ["Ru–Cl 2.37 Å, order 0.85", "H–O 0.97 Å, order 0.94"], "forming": ["Ru–O 2.16 Å, order 0.44", "H–Cl 2.57 Å, order 0.04"], "other_bonds_between_the_two": ["O–H 1.73 Å, order 0.15"], "charge_on_the_first_reactants_atoms_e": -0.09}]}], "rates": {"no_saddle": "The methods enter only by the reaction's free energy, so their agreement says nothing of the rate's error.", "°C": [100, 200, 300, 400], "log10_rate_constant_cm3_per_molecule_and_s": {"ωB97M-V": [-22.2, -19.4, -17.6, -16.3], "PW6B95-D3(BJ)": [-22.0, -19.3, -17.5, -16.2], "PBE0-D3(BJ)": [-22.0, -19.3, -17.5, -16.2], "r²SCAN-D4": [-20.1, -17.8, -16.3, -15.2], "CCSD(T)": [-21.8, -19.1, -17.3, -16.1], "range": [2.1, 1.6, 1.3, 1.1]}, "ωB97M-V_log10_chance_per_collision": [-12.9, -10.2, -8.4, -7.2], "ωB97M-V_limited_at_300_°C_by": "the products' parting, so this is only a ceiling, and the need to line up can make the real rate far lower"}, "run_times": ["search over shapes, conformers and spins, with the learned potential OrbMol-v2, 4 runs (2 to 11 atoms): 10 to 71 s each on 4 vCPUs (AMD EPYC, Intel Xeon).", "ωB97X-D3(BJ) relaxations and vibrations, and single points in four functionals, in PySCF, 2 runs (10 to 11 atoms): 1,036 to 1,355 s each on 8 vCPUs (AMD EPYC, Intel Xeon).", "ωB97X-D3(BJ) relaxations and vibrations, and single points in four functionals, in PySCF, 2 runs (2 to 3 atoms): 8 to 18 s each on 4 vCPUs (AMD EPYC).", "search for a reaction's path, with the learned potential OrbMol-v2 (13 atoms): 325 s on 16 vCPUs (AMD EPYC).", "ωB97X-D3(BJ) single points along a path, and a saddle search from its top, in PySCF (13 atoms): 8,817 s on 8 vCPUs (AMD EPYC).", "ωB97X-V single points along a path, in PySCF (13 atoms): 1,490 s on 32 vCPUs (AMD EPYC).", "ωB97X-D3(BJ) relaxation of a complex, its vibrations, and single points in four functionals, in PySCF (13 atoms): 1,284 s on 8 vCPUs (AMD EPYC).", "CCSD(T) in a triple-zeta basis, and MP2 in that and a quadruple-zeta one, in PySCF, 2 runs (10 to 11 atoms): 2,068 to 4,014 s each on 16 vCPUs (AMD EPYC).", "CCSD(T) in a triple-zeta basis, and MP2 in that and a quadruple-zeta one, in PySCF, 2 runs (2 to 3 atoms): 4 to 5 s each on 4 vCPUs (AMD EPYC)."]}